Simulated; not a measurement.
{"formula": "RaSrGa4O8", "space_group": "Imm2", "property": "orbital make-up of the electronic states", "method": {"name": "r²SCAN, with Löwdin's projections of the states", "program": "our DFT code", "known_error": "In our tests on 61 crystals, our DFT code and VASP agreed within 0.05 eV on a centre and 1 point on a share nine times in ten, but another choice of orbitals often changes a share by 10 to 60% of itself, and typically moves a centre by 0.1 eV, or by 0.3 for an early metal's d and 0.7 for a metal's p."}, "notes": ["Our DFT code projects the states on free atoms' orbitals, made orthogonal by Löwdin's method, and our own script averages over energy, so counts and shares are approximate.", "A shell's centre is the mean energy of the middle 80% of its filled states, over all its element's atoms, and its marks are the means around their 10% and 90% points. Its count includes its share of the bonds, so a formally empty shell has one too.", "What a shell has below the lowest energy that is counted, as in the 2s bands of N, O and F, is left out, so its count can be short.", "Energies are from the valence-band top, and states are counted down to −12 eV, or −17 for Ga 4s. A shell may have gaps between its marks, so its centre is a mean and needn't be a level. Weight in a distant band can pull a mark far out, and the centre too.", "The shares of the highest filled and the lowest empty state are means over any states that are degenerate with them. Those within 0.3 eV can differ, since a flatter band nearby can outweigh that state.", "The empty d shells of Ra and Sr are projected on for the shares, and not for the counts.", "The d shells of Ra and Sr are wide enough to take in part of the neighbours' states, so their weight in the filled states can be too high.", "The values leave out spin–orbit coupling.", "The remaining notes are on the crystal's structure and ground state.", "Nearly all the compounds of Ra from which the hull is built are copies of like elements' compounds, so a missing competing phase is likelier than usual.", "The gap in r²SCAN is typically 20 to 30% too narrow, by our tests."], "caution": "Some of these results are doubtful; see the notes after them.", "structure": {"cell": {"a": 8.526, "b": 9.352, "c": 5.238}, "sites": [["Ra", "2a", 0, 0, 0], ["Sr", "2b", 0, 0.5, 0.43], ["Ga", "8e", 0.2049, 0.3324, 0.9541], ["O", "4c", 0.2053, 0, 0.5683], ["O", "4d", 0, 0.3238, 0.0643], ["O", "8e", 0.2103, 0.3287, 0.6023]], "relaxed_in": "r²SCAN", "starting_structure": "a guess, made by putting other elements into another crystal's structure, with its cell estimated from like compounds, by learned potentials and a fit to DFT's volumes"}, "values": {"filled_shells": {"Ga 4s": {"electrons_per_atom": 0.5, "centre_eV": -4.92, "lower_mark_eV": -6.5, "upper_mark_eV": -3.2}, "Ga 4p": {"electrons_per_atom": 0.8, "centre_eV": -2.82, "lower_mark_eV": -7.5, "upper_mark_eV": -1.3}, "O 2p": {"electrons_per_atom": 5.1, "centre_eV": -1.46, "lower_mark_eV": -4.3, "upper_mark_eV": -0.2}}, "shares_within_0.3_eV_of_the_valence_band_top_percent": {"O 2p": 95, "Ra 6d": 1, "Sr 4d": 1, "the rest": 3}, "shares_within_0.3_eV_of_the_conduction_band_bottom_percent": {"Ga 4s": 22, "O 2p": 10, "Ga 4p": 1, "Ra 6d": 1, "the rest": 66}, "shares_of_the_highest_filled_state_percent": {"O 2p": 94, "Sr 4d": 1, "the rest": 5}, "shares_of_the_lowest_empty_state_percent": {"Ga 4s": 21, "O 2p": 7, "Ra 6d": 1, "the rest": 70}}, "ground_state": {"method": "r²SCAN", "program": "our DFT code", "energy_above_hull_meV_per_atom": 0, "magnetic_order": "none"}, "notes_on_the_results": {"notes": ["The rest of the states lies in shells that aren't named, such as most elements' outer s, or in no orbital, as between the atoms. At the conduction-band bottom it is so large that the named shells are a poor description. Most metals' empty p shells aren't projected on, so their neighbours' counts and shares take in part of that weight."]}, "run_times": {"this_property": ["Our DFT code, r²SCAN single point with density of states, 2 runs (14 atoms, 6×6×6 k-mesh, 12×12×12 k-mesh for the density of states): 1.7 to 2.1 min each on 16 vCPUs (Intel Xeon).", "Of these, the runs added for the analysis of the shells (methods run: r²SCAN) used 27 vCPU-minutes.", "Of these, the runs added for the analysis of the band edges (methods run: r²SCAN) used 34 vCPU-minutes.", "A calculation may also rest on runs that weren't added for it."]}}